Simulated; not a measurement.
{"material": "amorphous Ga₁₅As₅Te₆₉.₆Se₁₀.₄", "family": "chalcogenide glasses", "design": {"Ge": 0, "As": 5, "Sb": 0, "Si": 0, "Ga": 15, "chalcogens": {"Te": 87, "Se": 13}}, "nominal_atomic_percent": {"Ga": 15, "As": 5, "Te": 69.6, "Se": 10.4}, "method": "One small cell of this glass, which a learned potential quenched from the melt. r²SCAN-D3 in the DFT code relaxed the atoms without spin, in a cell whose volume the potential had set, and HSE06 was run on the result. A gap lies between a cell's highest filled and lowest empty levels at Γ. The gap without tail states leaves about four orbitals per hundred atoms out of each band. The formation energy is from the elements' crystals, with no correction. The quench is many orders of magnitude faster than any real melt's, and the glass has no hydrogen or pores, so a deposited film may be denser or lighter. This composition may crystallise or unmix when it is really melted. In tests r²SCAN-D3 lowered the potential's resting cells by 20 to 75 meV/atom, so the potential's structures are approximate.", "check_against_measurements": "None of these values has been checked against measurements.", "atoms_in_the_cell": {"As": 4, "Ga": 12, "Se": 8, "Te": 55}, "shows_crystalline_order": false, "formation_energy_ev_per_atom": -0.07, "r2scan_gap_ev": 0.204, "r2scan_gap_without_tail_states_ev": 0.928, "hse06_gap_ev": 0.314, "hse06_gap_without_tail_states_ev": 1.224, "relaxation": {"converged": true, "steps": 31, "energy_change_ev": -4.326, "largest_force_left_ev_per_angstrom": 0.03}, "structure_from_the_learned_potential": {"cubic_cell_side_angstrom": 13.934, "positions_angstrom": {"As": [[12.401, 1.838, 12.072], [0.827, 0.939, 1.339], [6.687, 13.18, 3.198], [4.927, 11.955, 1.911]], "Ga": [[7.506, 4.696, 13.79], [9.614, 2.933, 3.232], [9.152, 9.538, 8.752], [4.567, 6.794, 1.668], [0.638, 10.939, 7.148], [3.273, 10.716, 9.515], [4.634, 7.149, 8.741], [10.065, 7.339, 11.676], [8.467, 6.109, 8.479], [11.468, 5.084, 0.46], [0.849, 4.872, 1.724], [7.507, 9.365, 2.74]], "Se": [[3.791, 10.573, 11.867], [8.135, 8.081, 7.171], [1.291, 9.518, 8.954], [10.404, 5.833, 9.879], [9.4, 6.304, 13.905], [11.249, 2.828, 1.401], [6.8, 1.417, 8.644], [1.284, 13.094, 2.907]], "Te": [[9.254, 12.093, 7.966], [8.618, 3.991, 6.875], [12.734, 3.197, 7.979], [5.296, 0.881, 10.712], [13.522, 9.715, 4.931], [0.048, 0.986, 6.852], [12.798, 12.67, 8.068], [2.265, 6.436, 9.722], [3.558, 9.836, 4.155], [8.36, 9.233, 11.203], [1.913, 7.914, 5.322], [7.305, 2.76, 1.845], [1.81, 3.029, 5.218], [11.768, 9.109, 8.608], [5.188, 5.802, 13.312], [2.796, 3.719, 9.727], [6.704, 13.037, 7.45], [0.281, 5.145, 6.26], [0.757, 0.839, 11.283], [1.438, 4.467, 13.146], [9.815, 5.118, 4.69], [4.27, 3.537, 7.289], [9.791, 1.083, 5.152], [12.475, 8.293, 12.379], [11.071, 1.531, 9.833], [6.608, 6.976, 3.251], [3.306, 1.898, 1.327], [8.699, 1.051, 13.281], [4.465, 6.133, 6.301], [6.411, 5.734, 10.021], [12.924, 6.634, 1.957], [2.723, 12.219, 6.149], [10.134, 9.007, 2.844], [9.141, 13.226, 11.123], [7.112, 11.082, 4.714], [12.459, 10.85, 11.292], [2.319, 8.592, 12.509], [3.096, 5.097, 3.035], [5.28, 9.614, 8.292], [4.935, 0.616, 4.655], [5.956, 3.188, 4.382], [6.464, 12.297, 11.282], [8.038, 3.232, 11.686], [3.124, 13.231, 8.737], [2.921, 8.823, 1.376], [10.096, 13.048, 1.672], [10.585, 10.524, 0.629], [11.764, 7.88, 6.14], [0.252, 12.448, 12.929], [0.129, 11.157, 1.734], [12.814, 4.571, 12.042], [13.639, 2.738, 3.067], [6.596, 10.454, 0.551], [4.396, 13.711, 13.919], [11.306, 12.938, 4.165]]}}, "structure_relaxed_by_dft": {"cubic_cell_side_angstrom": 13.934, "positions_angstrom": {"As": [[11.952, 2.154, 11.23], [1.158, 0.761, 1.429], [7.29, 13.451, 3.604], [5.34, 12.148, 2.372]], "Ga": [[7.599, 4.787, 13.705], [9.85, 2.997, 2.934], [9.014, 9.786, 8.721], [4.688, 6.765, 1.754], [0.717, 10.726, 7.038], [3.285, 10.47, 9.498], [4.962, 7.182, 8.745], [10.049, 7.575, 11.697], [8.714, 6.419, 8.247], [11.495, 5.0, 0.212], [0.813, 4.635, 1.657], [7.574, 9.419, 3.342]], "Se": [[4.098, 9.834, 11.684], [8.41, 8.37, 6.914], [1.197, 9.436, 9.017], [10.704, 6.44, 9.671], [9.488, 6.362, 13.889], [11.274, 2.685, 0.967], [6.339, 1.345, 9.101], [1.5, 12.833, 2.862]], "Te": [[8.787, 12.371, 8.025], [8.75, 4.458, 6.391], [11.935, 2.868, 6.559], [5.261, 1.305, 11.404], [0.162, 9.129, 4.931], [0.169, 0.966, 6.678], [12.307, 11.812, 7.41], [2.407, 6.644, 9.685], [3.257, 9.617, 4.079], [8.274, 9.428, 11.216], [2.162, 7.18, 5.417], [7.401, 2.783, 1.713], [1.753, 2.774, 5.205], [11.707, 9.471, 8.791], [5.453, 6.105, 13.31], [3.029, 3.851, 10.281], [5.933, 12.748, 8.561], [0.057, 5.377, 6.655], [0.028, 0.676, 10.579], [1.221, 3.65, 13.176], [10.242, 5.274, 4.169], [3.785, 3.348, 7.67], [9.848, 1.08, 4.739], [12.358, 8.586, 12.555], [10.616, 2.638, 8.999], [6.345, 7.096, 3.762], [3.604, 1.885, 1.257], [9.155, 1.159, 13.389], [4.717, 5.714, 6.488], [6.777, 5.714, 9.842], [12.927, 6.416, 1.848], [2.447, 12.596, 6.338], [10.156, 9.107, 3.633], [9.335, 13.501, 10.604], [6.894, 11.336, 5.103], [11.234, 11.168, 11.788], [2.362, 8.085, 12.148], [3.176, 4.619, 2.734], [5.093, 9.626, 7.827], [5.462, 0.997, 4.947], [6.258, 3.546, 4.201], [6.994, 13.178, 12.372], [8.409, 3.237, 11.737], [2.956, 13.087, 9.064], [2.864, 8.644, 1.533], [9.539, 12.535, 1.763], [10.716, 9.97, 1.058], [12.16, 7.481, 6.551], [13.345, 12.896, 12.723], [13.429, 11.269, 1.775], [12.922, 4.676, 11.826], [13.838, 2.499, 3.045], [6.767, 10.449, 1.032], [4.316, 13.127, 0.125], [11.79, 13.154, 3.279]]}}, "run_times": ["a learned potential's quench at 0.5 K/ps in LAMMPS, 4 melts to a run, 4 runs (399 to 401 atoms): 3,915 to 6,081 s each on 4 vCPUs (AMD EPYC, Intel Xeon).", "a learned potential's quench of 6 small cells in LAMMPS (79 atoms): 192 s on 4 vCPUs (AMD EPYC).", "r²SCAN-D3 relaxation, 6 runs (79 to 82 atoms): 337 to 1,228 s each on 16 vCPUs (AMD EPYC, Intel Xeon).", "r²SCAN-D3 single point, 6 runs (79 to 82 atoms): 12 to 33 s each on 16 vCPUs (AMD EPYC, Intel Xeon).", "HSE06 single point, 6 runs (79 to 82 atoms): 33 to 67 s each on 16 vCPUs (AMD EPYC, Intel Xeon)."]}